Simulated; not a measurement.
{"material": "R-3m GaGeTe(0001) on P4₂/nmc Zn₃P₂(101)", "family": "junctions of semiconductors and insulators", "design": {"substrate": "Zn3P2", "film": "GaGeTe", "fit": 1}, "method": "One abrupt interface between two stoichiometric slabs in vacuum, at 0 K, with the film strained to the substrate. Indices are on the axes of each space group's standard setting. Each crystal was relaxed beforehand in r²SCAN+rVV10 in VASP. The learned potential PET-MAD ranked its faces and endings, and with D3 chose the arrangement, and but for magnetic metals and some other magnets set the film's thinning and inner displacements and each slab's far face, which DFT holds as they are. r²SCAN+rVV10 in our DFT code (PAW, 480 eV, dipole correction) relaxed up to 6 Å on each side of the interface, and the same atoms of each slab alone, for up to three pairs of endings. The values are those of the pair with the highest work of separation less the cost of its two cuts, which is the potential's less what the bare slabs gain in DFT. Band edges are those of the unstrained bulk crystals in HSE06, plus any spin–orbit shift from r²SCAN in VASP, lined up by the atoms' potentials in each slab's middle, and followed to the interface along any field there.", "check_against_measurements": {"summary": "The valence offsets were compared with published measurements on 103 pairs, whatever face was measured, and the conduction offsets on 40, many of them derived from measured gaps. They were 0.91 and 0.93 eV off (root mean square). Half of the valence offsets were within 0.38 eV, but 19 missed by over 1 eV, and the worst by 3.9 eV. Sorted afterwards, those with a face that is said to be made neutral by a partly filled plane, or with a warning of a field, did no better than predicting no change, and those with a gap of over 6 eV were about 1.2 eV off. The work and the dipole are unchecked. About a fifth of the library was added after this comparison: most of its magnets, ordered alloys and semimetals, every crystal of over 24 atoms, and those with Pr, Nd or a noble gas.", "properties": {"valence offset": {"bar": "missed, with a mean error in a change of 0.92 eV, against a bar of 0.35 and 1.76 for predicting no change", "least_change_taken_as_resolved": "0.95 eV"}, "conduction offset": {"bar": "missed, with a mean error in a change of 0.70 eV, against a bar of 0.35 and 1.42 for predicting no change", "least_change_taken_as_resolved": "0.95 eV"}}}, "known_limit": "Our DFT code often warns that a k-mesh, which is shifted off Γ, lacks the crystal's symmetry. For 107 bulk crystals with that warning, the HSE06 gaps were within 0.1 eV of VASP's. Its effect on the slabs is untested.", "warnings": ["Spin–orbit coupling may close or invert GaGeTe's gap, which these edges don't allow for, so they may be out by a few tenths of an eV.", "Only those faces of Zn₃P₂ that have small cells were tried, so it may have one of lower energy.", "Nothing tests how far the two crystals would react in time, or whether this interface could be grown. Other faces, endings or oxygen contents can give very different values."], "caution": "Some of these results are doubtful; see the notes after them.", "substrate": {"formula": "Zn3P2", "space_group": "P4_2/nmc", "lattice_lengths_A": [7.996, 7.996, 11.306], "face": "(101)", "cells_in_the_ending": 1, "outer_planes_before_relaxing": "Zn₃, Zn₄ at 0.4 Å, P₈ at 1.0 Å, Zn₅ at 1.9 Å", "on_the_relaxed_bare_face": "each element's outermost atom lies at a depth of 0.0 Å for Zn and 0.4 Å for P", "hse06_gap_eV": 1.17, "r2scan_rvv10_gap_without_spin_orbit_coupling_eV": 0.67, "spin_orbit_coupling_included": true, "bare_ionisation_energy_eV": 4.78, "bare_electron_affinity_eV": 3.61}, "film": {"formula": "GaGeTe", "space_group": "R-3m", "lattice_lengths_A": [4.054, 4.054, 35.182], "face": "(0001)", "cells_in_the_ending": 1, "outer_planes_before_relaxing": "Te, Ga at 1.3 Å", "on_the_relaxed_bare_face": "each element's outermost atom lies at a depth of 0.0 Å for Te, 1.3 Å for Ga and 3.7 Å for Ge", "note": "The lattice lengths are the unstrained crystal's, and the bare levels the strained film's.", "hse06_gap_eV": 0.8, "r2scan_rvv10_gap_without_spin_orbit_coupling_eV": 0.51, "spin_orbit_coupling_included": true, "bare_ionisation_energy_eV": 4.57, "bare_electron_affinity_eV": 3.77}, "fit": "8 cells of GaGeTe(0001) on 1 of Zn₃P₂(101), with [1-210] along [010], in 110.7 Å² and 256 atoms; the film is strained by −1.4% and −1.4% in the plane and +1.0% along its normal", "values": {"valence_offset_eV": -0.49, "conduction_offset_eV": -0.85, "work_of_separation_J_per_m2": 0.39, "shortest_distance_across_A": 2.8, "interface_dipole_eV": -0.7, "alignment": "staggered (type II), with the lower conduction edge in GaGeTe and the higher valence edge in Zn₃P₂"}, "standard_errors": {"valence_offset_eV": 0.2, "conduction_offset_eV": 0.2, "interface_dipole_eV": 0.22, "shortest_distance_across_A": 0.01}, "definitions": {"valence_offset_eV": "The film's valence edge less the substrate's.", "conduction_offset_eV": "The film's conduction edge less the substrate's.", "work_of_separation_J_per_m2": "The energy to part the interface into two relaxed slabs, with the film still strained.", "shortest_distance_across_A": "The shortest distance between an atom of the substrate and one of the film.", "interface_dipole_eV": "How far joining raises the film's levels against the substrate's, from where a common vacuum level puts them.", "standard_errors": "Rough allowances for tied endings, a field in a slab, charge in r²SCAN's bands or a semimetal's gap on the k-mesh. They aren't statistical, and leave out the method's own error."}, "search": ["the learned potential PET-MAD, with D3's dispersion, relaxed 32 placings of 2 pairs of endings, and has a work of separation of 0.51 J/m² for this one", "Zn₃P₂ ends, before relaxing and in one cell of its face, in Zn₃, Zn₄ at 0.4 Å, P₈ at 1.0 Å, Zn₅ at 1.9 Å", "GaGeTe ends, before relaxing and in one cell of its face, in Te, Ga at 1.3 Å"], "other_endings": ["in the same DFT with Zn₃P₂ ending in Zn₅, P₈ at 1.0 Å, Zn₄ at 1.6 Å, Zn₃ at 1.9 Å, which ranks 0.01 J/m² behind: valence offset −0.54 eV, conduction offset −0.91 eV, dipole −0.52 eV and work of separation 0.39 J/m², with a bare ionisation energy of 4.55 eV for Zn₃P₂ and Te–Zn nearest across (its joined cell's furthest atom, of Zn, moved 0.81 Å; less sure, for charge in r²SCAN's own bands)", "another pair of endings ties with the first, in this ranking or in the potential's alone, so its values could have come first"], "bonding": "shortest distance across 2.80 Å (Te–Zn, the film's atom first); contacts within 1.17 times their covalent radii and 0.7 Å of both atoms' shortest: Te–Zn 2.7 per nm² at 2.80–3.01 Å", "structure": {"cell_A": [[7.996, 0.0, 0.0], [0.0, 13.848, 0.0], [0.0, 0.0, 60.48]], "symbols": "Zn Zn Zn Zn Zn Zn Zn P P P P P P P P Zn Zn Zn Zn Zn Zn Zn Zn Zn Zn P P P P P P P P Zn Zn Zn Zn Zn Zn Zn Zn Zn Zn Zn Zn Zn Zn P P P P P P P P Zn Zn Zn Zn Zn Zn Zn Zn Zn Zn P P P P P P P P Zn Zn Zn Zn Zn Zn Zn Zn Zn Zn Zn Zn Zn Zn P P P P P P P P Zn Zn Zn Zn Zn Zn Zn Zn Zn Zn P P P P P P P P Zn Zn Zn Zn Zn Zn Zn Zn Zn Zn Zn Zn Zn Zn P P P P P P P P Zn Zn Zn Zn Zn Zn Zn Zn Zn Zn P P P P P P P P Zn Zn Zn Zn Zn Zn Zn Te Ga Ge Ge Ga Te Te Ga Ge Ge Ga Te Te Ga Ge Ge Ga Te Te Ga Ge Ge Ga Te Te Ga Ge Ge Ga Te Te Ga Ge Ge Ga Te Te Ga Ge Ge Ga Te Te Ga Ge Ge Ga Te Te Ga Ge Ge Ga Te Te Ga Ge Ge Ga Te Te Ga Ge Ge Ga Te Te Ga Ge Ge Ga Te Te Ga Ge Ge Ga Te Te Ga Ge Ge Ga Te Te Ga Ge Ge Ga Te Te Ga Ge Ge Ga Te", "substrate_atoms": 160, "positions_from_the_learned_potential_A": [[3.99, 0.08, 6.76], [2.08, 3.5, 6.97], [5.92, 3.5, 6.99], [5.96, 10.29, 7.12], [2.04, 10.29, 7.13], [7.99, 7.03, 7.1], [3.99, 6.86, 7.18], [7.99, 9.31, 7.32], [1.93, 5.78, 7.3], [2.08, 12.67, 7.24], [5.91, 12.67, 7.23], [6.05, 5.79, 7.31], [7.99, 2.3, 7.16], [4.0, 9.17, 7.34], [4.0, 2.3, 7.18], [7.99, 12.01, 8.3], [0.01, 4.31, 8.43], [6.54, 0.8, 8.39], [1.45, 0.81, 8.39], [4.0, 11.92, 8.51], [7.99, 9.01, 9.65], [4.0, 2.48, 9.56], [5.74, 5.92, 9.67], [2.25, 5.92, 9.67], [4.0, 8.91, 9.69], [7.99, 4.65, 10.67], [3.99, 4.6, 10.58], [8.0, 11.59, 10.61], [2.04, 1.19, 10.64], [1.96, 8.09, 10.67], [6.03, 8.09, 10.67], [5.96, 1.19, 10.64], [4.0, 11.5, 10.76], [0.0, 0.03, 11.18], [4.0, 13.8, 11.2], [6.02, 10.58, 11.31], [1.97, 10.58, 11.31], [1.74, 3.37, 11.51], [6.26, 3.37, 11.51], [0.0, 6.74, 11.61], [4.0, 4.8, 12.92], [2.26, 8.16, 13.02], [5.74, 8.16, 13.02], [5.97, 0.95, 13.22], [2.02, 0.95, 13.22], [0.0, 11.6, 13.35], [4.0, 11.52, 13.41], [0.0, 0.04, 13.86], [1.97, 10.37, 13.87], [2.03, 3.44, 13.87], [5.97, 3.44, 13.87], [6.03, 10.37, 13.87], [0.0, 6.89, 13.92], [4.0, 13.81, 13.92], [4.0, 6.88, 13.92], [0.0, 2.63, 14.8], [0.0, 9.02, 14.83], [6.26, 5.6, 14.83], [1.74, 5.6, 14.83], [4.0, 2.54, 14.86], [0.0, 13.61, 16.19], [5.74, 10.55, 16.22], [2.26, 10.55, 16.22], [4.0, 7.14, 16.22], [4.0, 13.53, 16.25], [0.0, 9.27, 17.13], [4.0, 9.26, 17.14], [0.0, 2.34, 17.14], [2.03, 5.79, 17.18], [1.97, 12.71, 17.18], [6.03, 12.71, 17.18], [5.97, 5.79, 17.18], [4.0, 2.26, 17.19], [0.0, 4.63, 17.64], [4.0, 4.55, 17.7], [6.02, 1.35, 17.83], [1.97, 1.35, 17.83], [1.74, 7.99, 18.03], [6.26, 7.99, 18.03], [0.0, 11.36, 18.14], [4.0, 9.41, 19.44], [2.26, 12.78, 19.54], [5.74, 12.78, 19.54], [5.97, 5.57, 19.75], [2.02, 5.57, 19.75], [0.0, 2.37, 19.88], [4.0, 2.29, 19.94], [0.0, 4.66, 20.39], [1.97, 1.14, 20.4], [2.03, 8.06, 20.4], [5.97, 8.06, 20.4], [6.03, 1.14, 20.4], [0.0, 11.51, 20.44], [4.0, 4.58, 20.44], [4.0, 11.5, 20.45], [0.0, 7.24, 21.33], [0.0, 13.63, 21.36], [6.26, 10.22, 21.36], [1.74, 10.22, 21.36], [4.0, 7.16, 21.39], [0.0, 4.38, 22.72], [4.0, 11.75, 22.75], [5.74, 1.32, 22.75], [2.26, 1.32, 22.75], [4.0, 4.3, 22.78], [0.0, 0.04, 23.66], [4.0, 0.03, 23.66], [0.0, 6.95, 23.66], [2.03, 10.4, 23.71], [1.97, 3.48, 23.71], [6.03, 3.48, 23.71], [5.97, 10.4, 23.71], [4.0, 6.88, 23.72], [0.0, 9.25, 24.17], [4.0, 9.17, 24.23], [6.02, 5.97, 24.36], [1.97, 5.97, 24.36], [1.74, 12.61, 24.56], [6.26, 12.61, 24.56], [0.0, 2.12, 24.66], [4.0, 0.18, 25.97], [2.26, 3.55, 26.07], [5.74, 3.55, 26.07], [5.93, 10.26, 26.3], [2.06, 10.27, 26.32], [7.99, 7.01, 26.4], [3.99, 6.92, 26.42], [7.99, 9.33, 26.76], [1.96, 5.75, 26.92], [2.02, 12.7, 26.92], [5.97, 12.71, 26.91], [6.02, 5.76, 26.93], [7.99, 2.33, 26.98], [3.99, 9.19, 26.99], [3.99, 2.26, 26.93], [7.99, 11.88, 27.9], [7.97, 4.46, 27.95], [6.24, 1.04, 27.9], [1.7, 1.01, 27.92], [4.0, 11.84, 27.94], [7.99, 8.87, 29.02], [5.52, 6.04, 29.23], [2.49, 6.06, 29.22], [3.99, 2.59, 29.2], [4.01, 8.91, 29.35], [7.98, 4.67, 30.28], [3.98, 4.62, 30.38], [0.0, 11.59, 30.22], [2.04, 1.15, 30.25], [1.9, 8.11, 30.21], [6.1, 8.11, 30.24], [5.95, 1.16, 30.24], [4.0, 11.49, 30.24], [7.98, 0.05, 30.6], [4.0, 13.78, 30.68], [6.03, 10.5, 30.69], [1.97, 10.48, 30.69], [1.88, 3.42, 30.78], [6.09, 3.41, 30.8], [0.0, 6.88, 31.01], [3.97, 4.6, 53.72], [5.96, 5.76, 52.44], [5.96, 5.76, 50.02], [3.96, 6.91, 49.18], [3.96, 6.91, 46.76], [5.96, 8.06, 45.47], [3.96, 6.91, 41.86], [1.96, 8.07, 40.58], [5.96, 8.07, 38.16], [5.96, 5.76, 37.33], [5.88, 5.81, 34.91], [3.98, 6.95, 33.5], [1.97, 8.06, 53.72], [3.97, 9.22, 52.44], [3.96, 9.22, 50.02], [1.96, 10.37, 49.18], [1.96, 10.37, 46.76], [3.96, 11.53, 45.47], [1.96, 10.37, 41.86], [7.96, 11.53, 40.58], [3.96, 11.53, 38.16], [3.96, 9.22, 37.32], [3.99, 9.19, 34.88], [1.98, 10.35, 33.62], [7.96, 4.6, 53.72], [1.97, 5.76, 52.44], [1.96, 5.76, 50.02], [7.96, 6.91, 49.18], [7.96, 6.91, 46.76], [1.96, 8.06, 45.47], [7.96, 6.91, 41.86], [5.96, 8.07, 40.58], [1.96, 8.07, 38.16], [1.96, 5.75, 37.33], [2.06, 5.82, 34.9], [7.97, 6.94, 33.74], [5.96, 8.06, 53.72], [7.96, 9.22, 52.44], [7.96, 9.22, 50.02], [5.96, 10.37, 49.18], [5.96, 10.37, 46.76], [7.96, 11.53, 45.47], [5.96, 10.37, 41.86], [3.96, 11.53, 40.58], [7.96, 11.53, 38.16], [7.96, 9.22, 37.33], [7.97, 9.26, 34.93], [5.98, 10.38, 33.62], [3.97, 11.52, 53.72], [5.96, 12.68, 52.44], [5.96, 12.68, 50.02], [3.96, 13.84, 49.18], [3.96, 13.83, 46.76], [5.96, 1.14, 45.47], [3.96, 13.83, 41.86], [1.96, 1.14, 40.58], [5.96, 1.14, 38.16], [5.95, 12.68, 37.33], [5.98, 12.69, 34.9], [3.97, 13.81, 33.62], [1.97, 1.14, 53.72], [3.97, 2.29, 52.44], [3.96, 2.3, 50.02], [1.96, 3.45, 49.18], [1.96, 3.45, 46.76], [3.96, 4.6, 45.47], [1.96, 3.45, 41.86], [7.96, 4.6, 40.58], [3.96, 4.6, 38.16], [3.96, 2.3, 37.33], [3.95, 2.28, 34.91], [1.95, 3.48, 33.66], [7.96, 11.52, 53.72], [1.97, 12.68, 52.44], [1.96, 12.68, 50.02], [7.96, 13.84, 49.18], [7.96, 13.83, 46.76], [1.96, 1.14, 45.47], [7.96, 13.83, 41.86], [5.96, 1.14, 40.58], [1.96, 1.14, 38.16], [1.97, 12.68, 37.32], [1.95, 12.67, 34.89], [7.96, 0.02, 33.59], [5.96, 1.14, 53.72], [7.96, 2.29, 52.44], [7.96, 2.3, 50.02], [5.96, 3.45, 49.18], [5.96, 3.45, 46.76], [7.96, 4.6, 45.47], [5.96, 3.45, 41.86], [3.96, 4.6, 40.58], [7.96, 4.6, 38.16], [7.96, 2.3, 37.33], [7.94, 2.29, 34.92], [5.96, 3.47, 33.66]], "relaxed_positions_A": [[3.99, 0.08, 6.76], [2.08, 3.5, 6.97], [5.92, 3.5, 6.99], [5.96, 10.29, 7.12], [2.04, 10.29, 7.13], [7.99, 7.03, 7.1], [3.99, 6.86, 7.18], [7.99, 9.31, 7.32], [1.93, 5.78, 7.3], [2.08, 12.67, 7.24], [5.91, 12.67, 7.23], [6.05, 5.79, 7.31], [7.99, 2.3, 7.16], [4.0, 9.17, 7.34], [4.0, 2.3, 7.18], [7.99, 12.01, 8.3], [0.01, 4.31, 8.43], [6.54, 0.8, 8.39], [1.45, 0.81, 8.39], [4.0, 11.92, 8.51], [7.99, 9.01, 9.65], [4.0, 2.48, 9.56], [5.74, 5.92, 9.67], [2.25, 5.92, 9.67], [4.0, 8.91, 9.69], [7.99, 4.65, 10.67], [3.99, 4.6, 10.58], [8.0, 11.59, 10.61], [2.04, 1.19, 10.64], [1.96, 8.09, 10.67], [6.03, 8.09, 10.67], [5.96, 1.19, 10.64], [4.0, 11.5, 10.76], [0.0, 0.03, 11.18], [4.0, 13.8, 11.2], [6.02, 10.58, 11.31], [1.97, 10.58, 11.31], [1.74, 3.37, 11.51], [6.26, 3.37, 11.51], [0.0, 6.74, 11.61], [4.0, 4.8, 12.92], [2.26, 8.16, 13.02], [5.74, 8.16, 13.02], [5.97, 0.95, 13.22], [2.02, 0.95, 13.22], [0.0, 11.6, 13.35], [4.0, 11.52, 13.41], [0.0, 0.04, 13.86], [1.97, 10.37, 13.87], [2.03, 3.44, 13.87], [5.97, 3.44, 13.87], [6.03, 10.37, 13.87], [0.0, 6.89, 13.92], [4.0, 13.81, 13.92], [4.0, 6.88, 13.92], [0.0, 2.63, 14.8], [0.0, 9.02, 14.83], [6.26, 5.6, 14.83], [1.74, 5.6, 14.83], [4.0, 2.54, 14.86], [0.0, 13.61, 16.19], [5.74, 10.55, 16.22], [2.26, 10.55, 16.22], [4.0, 7.14, 16.22], [4.0, 13.53, 16.25], [0.0, 9.27, 17.13], [4.0, 9.26, 17.14], [0.0, 2.34, 17.14], [2.03, 5.79, 17.18], [1.97, 12.71, 17.18], [6.03, 12.71, 17.18], [5.97, 5.79, 17.18], [4.0, 2.26, 17.19], [0.0, 4.63, 17.64], [4.0, 4.55, 17.7], [6.02, 1.35, 17.83], [1.97, 1.35, 17.83], [1.74, 7.99, 18.03], [6.26, 7.99, 18.03], [0.0, 11.36, 18.14], [4.0, 9.41, 19.44], [2.26, 12.78, 19.54], [5.74, 12.78, 19.54], [5.97, 5.57, 19.75], [2.02, 5.57, 19.75], [0.0, 2.37, 19.88], [4.0, 2.29, 19.94], [0.0, 4.66, 20.39], [1.97, 1.14, 20.4], [2.03, 8.06, 20.4], [5.97, 8.06, 20.4], [6.03, 1.14, 20.4], [0.0, 11.51, 20.44], [4.0, 4.58, 20.44], [4.0, 11.5, 20.45], [0.0, 7.24, 21.33], [0.0, 13.63, 21.36], [6.26, 10.22, 21.36], [1.74, 10.22, 21.36], [4.0, 7.16, 21.39], [0.0, 4.38, 22.72], [4.0, 11.75, 22.75], [5.74, 1.32, 22.75], [2.26, 1.32, 22.75], [4.0, 4.3, 22.78], [0.0, 0.04, 23.66], [4.0, 0.03, 23.66], [0.0, 6.95, 23.66], [2.03, 10.4, 23.71], [1.97, 3.48, 23.71], [6.03, 3.48, 23.71], [5.97, 10.4, 23.71], [4.0, 6.88, 23.72], [0.0, 9.25, 24.17], [4.0, 9.17, 24.23], [6.02, 5.97, 24.36], [1.97, 5.97, 24.36], [1.74, 12.61, 24.56], [6.26, 12.61, 24.56], [0.0, 2.12, 24.66], [4.0, 0.18, 25.97], [2.26, 3.55, 26.07], [5.74, 3.55, 26.07], [5.94, 10.25, 26.31], [2.05, 10.25, 26.31], [7.99, 6.99, 26.4], [3.99, 6.93, 26.37], [7.99, 9.31, 26.81], [1.97, 5.75, 26.94], [2.01, 12.7, 26.92], [5.98, 12.7, 26.92], [6.02, 5.75, 26.94], [7.99, 2.33, 26.98], [3.99, 9.2, 27.0], [4.0, 2.27, 26.94], [7.99, 11.88, 27.92], [7.99, 4.46, 27.97], [6.27, 1.02, 27.93], [1.72, 1.01, 27.93], [4.0, 11.85, 27.94], [7.99, 8.78, 29.05], [5.48, 6.08, 29.21], [2.52, 6.09, 29.2], [3.99, 2.61, 29.19], [3.99, 8.83, 29.33], [7.99, 4.66, 30.31], [3.99, 4.64, 30.42], [-0.0, 11.59, 30.25], [2.03, 1.15, 30.27], [1.91, 8.09, 30.31], [6.07, 8.09, 30.31], [5.95, 1.15, 30.27], [3.99, 11.5, 30.25], [7.99, 0.04, 30.54], [3.99, 13.79, 30.59], [6.02, 10.48, 30.53], [1.96, 10.48, 30.53], [1.89, 3.42, 30.7], [6.09, 3.42, 30.71], [-0.0, 6.85, 31.0], [3.98, 4.6, 53.78], [5.98, 5.75, 52.49], [5.97, 5.75, 50.07], [3.97, 6.91, 49.24], [3.97, 6.91, 46.81], [5.97, 8.06, 45.53], [3.97, 6.91, 41.92], [1.97, 8.06, 40.64], [5.97, 8.06, 38.21], [5.96, 5.76, 37.39], [5.89, 5.78, 34.96], [3.97, 6.93, 33.56], [1.98, 8.06, 53.78], [3.98, 9.21, 52.49], [3.97, 9.22, 50.07], [1.97, 10.37, 49.24], [1.97, 10.37, 46.81], [3.97, 11.52, 45.53], [1.97, 10.37, 41.92], [7.97, 11.52, 40.64], [3.97, 11.52, 38.21], [3.97, 9.22, 37.38], [3.97, 9.18, 34.95], [1.98, 10.38, 33.68], [7.97, 4.6, 53.78], [1.98, 5.75, 52.49], [1.97, 5.75, 50.07], [7.97, 6.91, 49.24], [7.97, 6.91, 46.81], [1.98, 8.06, 45.53], [7.97, 6.91, 41.92], [5.97, 8.06, 40.64], [1.97, 8.06, 38.21], [1.98, 5.76, 37.39], [2.06, 5.78, 34.96], [7.97, 6.91, 33.8], [5.98, 8.06, 53.78], [7.97, 9.21, 52.49], [7.97, 9.22, 50.07], [5.97, 10.37, 49.24], [5.97, 10.37, 46.81], [7.97, 11.52, 45.53], [5.97, 10.37, 41.92], [3.97, 11.52, 40.64], [7.97, 11.52, 38.21], [7.97, 9.22, 37.4], [7.97, 9.28, 34.97], [5.96, 10.38, 33.68], [3.98, 11.52, 53.78], [5.98, 12.68, 52.49], [5.97, 12.68, 50.07], [3.97, 13.83, 49.24], [3.97, 13.83, 46.81], [5.97, 1.14, 45.53], [3.97, 13.83, 41.92], [1.97, 1.14, 40.64], [5.97, 1.14, 38.21], [5.97, 12.68, 37.39], [5.97, 12.68, 34.96], [3.97, 13.83, 33.68], [1.98, 1.14, 53.78], [3.98, 2.29, 52.49], [3.97, 2.29, 50.07], [1.97, 3.45, 49.24], [1.97, 3.45, 46.81], [3.97, 4.6, 45.53], [1.97, 3.45, 41.92], [7.97, 4.6, 40.64], [3.97, 4.6, 38.21], [3.97, 2.29, 37.39], [3.97, 2.28, 34.97], [1.97, 3.46, 33.71], [7.97, 11.52, 53.78], [1.98, 12.68, 52.49], [1.97, 12.68, 50.07], [7.97, 13.83, 49.24], [7.97, 13.83, 46.81], [1.98, 1.14, 45.53], [7.97, 13.83, 41.92], [5.97, 1.14, 40.64], [1.97, 1.14, 38.21], [1.97, 12.68, 37.39], [1.97, 12.68, 34.96], [7.97, -0.0, 33.68], [5.98, 1.14, 53.78], [7.97, 2.29, 52.49], [7.97, 2.29, 50.07], [5.97, 3.45, 49.24], [5.97, 3.45, 46.81], [7.97, 4.6, 45.53], [5.97, 3.45, 41.92], [3.97, 4.6, 40.64], [7.97, 4.6, 38.21], [7.97, 2.29, 37.4], [7.97, 2.29, 34.98], [5.97, 3.46, 33.71]], "largest_force_eV_per_A": 0.022}, "notes_on_the_results": {"warnings": ["In r²SCAN's narrower gaps the two crystals' bands overlap, so charge that passes between them may make the offsets too small."]}, "run_times": ["structure search with the learned potential PET-MAD and D3 (256 atoms): 700 s on 16 vCPUs (AMD EPYC).", "r²SCAN+rVV10 potentials and edges of a bulk crystal in our DFT code, 2 runs (6 to 40 atoms): 5 to 21 s each on 16 vCPUs (AMD EPYC).", "HSE06 band edges of a bulk crystal in our DFT code (40 atoms): 12 s on 60 vCPUs (AMD EPYC).", "HSE06 band edges of a bulk crystal in our DFT code (6 atoms): 15 s on 16 vCPUs (AMD EPYC).", "r²SCAN+rVV10 relaxation of a slab in our DFT code, 5 runs (96 to 256 atoms): 167 to 1,786 s each on 16 vCPUs (AMD EPYC, Intel Xeon).", "r²SCAN+rVV10 single point of a slab in our DFT code, 2 runs (256 atoms): 350 to 816 s each on 60 vCPUs (Intel Xeon).", "r²SCAN+rVV10 single point of a slab in our DFT code, 3 runs (96 to 160 atoms): 157 to 178 s each on 16 vCPUs (AMD EPYC, Intel Xeon)."]}